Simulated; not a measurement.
{"series": "Substitutional Zn at the ⟨100⟩ edge dislocation in bcc elements", "what_changes": "the host", "about": "These values are gathered from the members' own records, and the series may have further members that aren't given here. A pair of members is compared in the methods that have both. The methods disagree on it if two put it in opposite orders, each by more than any stated margin, and it's otherwise too close to tell if one is within that margin. Signs are counted likewise. A percentage is null where the mean size is within the margin. Agreement between methods doesn't show that they're right.", "quantities": [{"quantity": "the binding energy at the best place found, in eV (positive for attraction)", "methods_and_checks": ["Plane-wave PAW DFT, on periodic arrays of dislocations 1 to 4 nm apart. PBEsol relaxed the structures, or RPBE those of Fe, Co and Ni, and the other methods are single points. This kind of calculation narrowly missed its check against measurements. r²SCAN gave 9 of 13 bindings within a factor of 1.5 (median error 18%), while H in Al, N in Fe, O in Ta and Ag in Al were 36 to 70% too weak. Differences between like cases had 13 of 16 signs right, but a median error of 53%, where 50% was allowed. That covers only the hosts Al, Fe, Ni, Cu, Ag, Ta and W."], "members": [{"member": "Mo", "PBEsol": 1.22, "r²SCAN": 1.28, "RPBE": 1.08}, {"member": "Ta", "PBEsol": 1.43, "r²SCAN": 1.49, "RPBE": 1.29}, {"member": "W", "PBEsol": 1.7, "r²SCAN": 1.78, "RPBE": 1.54}], "agreement": {"margin": 0.03, "all methods": {"on_each_member's_sign": {"agree": 3, "disagree": 0}, "on_each_pair's_order": {"agree": 3, "disagree": 0}}, "r²SCAN against PBEsol": {"on_each_member's_sign": {"agree": 3, "disagree": 0}, "on_each_pair's_order": {"agree": 3, "disagree": 0}, "mean_difference": 0.0667, "mean_absolute_difference_as_percent_of_the_mean_size": 4.6, "mean_absolute_difference_in_changes_between_members_as_percent_of_their_mean_size": 4.2}, "RPBE against PBEsol": {"on_each_member's_sign": {"agree": 3, "disagree": 0}, "on_each_pair's_order": {"agree": 3, "disagree": 0}, "mean_difference": -0.147, "mean_absolute_difference_as_percent_of_the_mean_size": 10.1, "mean_absolute_difference_in_changes_between_members_as_percent_of_their_mean_size": 4.2}}}]}